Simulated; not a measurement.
{"formula": "P2Se2O9", "space_group": "Cc", "property": "surface energy and band edges", "of": {"face": "(1 3 0)", "terminations": ["2 O, with O at 0.14 Å and PO at 0.40 Å beneath it as cut", "O, with 2 O at 0.68 Å beneath it as cut"]}, "method": {"name": "r²SCAN on a slab, with HSE06 for the band edges that are marked so", "program": "dft", "known_error": "We haven't tested such a face's values against measurement."}, "notes": ["The cut parts a slightly buckled plane of atoms, and a face that ends in the whole plane can have very different values.", "The cut breaks 6.4 Se–O (1.78 to 2.28 Å) and 1.1 P–O (1.55 Å) bonds per nm², for the two new faces together.", "The slab's two sides differ, so its energy and stress are their means, and any pair of numbers is in the order of the terminations.", "The slab is bare and stoichiometric. A learned potential (PET-OMat) chose its cut and starting positions, from which r²SCAN relaxed it, with its middle held. A reconstruction may have been missed.", "The remaining notes are on the crystal's structure and ground state.", "The gap in r²SCAN is typically 20 to 30% too narrow, by our tests."], "caution": "Some of these results are doubtful; see the notes after them.", "structure": {"cell": {"a": 5.175, "b": 13.237, "c": 9.312, "beta": 103.19}, "sites": [["P", "4a", 0, 0.0973, 0], ["P", "4a", 0.066, 0.1876, 0.5842], ["Se", "4a", 0.0278, 0.4627, 0.0449], ["Se", "4a", 0.2495, 0.1985, 0.2936], ["O", "4a", 0.01, 0.204, 0.9454], ["O", "4a", 0.0151, 0.1863, 0.4085], ["O", "4a", 0.0384, 0.2922, 0.6418], ["O", "4a", 0.0669, 0.0952, 0.1736], ["O", "4a", 0.1979, 0.027, 0.947], ["O", "4a", 0.2181, 0.4466, 0.4419], ["O", "4a", 0.3513, 0.1473, 0.6399], ["O", "4a", 0.3644, 0.3861, 0.1244], ["O", "4a", 0.4888, 0.1071, 0.3776]], "relaxed_in": "r²SCAN", "starting_structure": "a guess, made by putting other elements into another crystal's structure, and relaxing or resizing it with learned potentials", "slab": {"atoms": 156, "thickness_A": 19.9, "surface_cell": {"a": 9.31, "b": 10.2, "gamma": 100.0}}}, "values": {"mean_surface_energy_J_per_m2": 0.39, "ionisation_energy_eV": null, "electron_affinity_eV": null, "mean_tensile_surface_stress_averaged_over_directions_N_per_m": 0.2, "outer_atoms_move_out_from_slab_middle_A": [{"O": 0.08}, {"O": 0.02}]}, "ground_state": {"method": "r²SCAN", "program": "dft", "energy_above_hull_meV_per_atom": 36, "magnetic_order": "none"}, "notes_on_the_results": {"notes": ["Once relaxed, the slab seems to have an electric field inside, which tilts its levels from one face to the other. So its levels are unreliable, and aren't given as values.", "Relaxing forms new P–O bonds of 1.66 Å in place of severed ones.", "It moves O atoms by up to 2.8 Å, so the values are of a face that has rearranged, and may no longer end as it was cut.", "The surface energy isn't converged with thickness: a thinner slab gives 0.44 J/m².", "Another cut of this face, which the learned potential puts about as low or lower, wasn't calculated to the end or failed a check."]}, "run_times": {"this_property": ["The learned potential PET-OMat, first guess at the structure, which DFT may not use (26 atoms): 16 s on 4 vCPUs (AMD EPYC).", "The learned potential PET-OMat, screening and relaxations of candidate slabs, 7 runs: from 11 s (at most 128 atoms) to 11 min (at most 128 atoms, 13 faces) on 16 vCPUs, summing to 32 min.", "r²SCAN single point, 20 runs: from 19 s (52 atoms, 24 k-points) to 15 min (130 atoms, 48 k-points, cell with vacuum) on 16 vCPUs (AMD EPYC), summing to 71 min.", "r²SCAN single point, 5 runs: from 20 s (26 atoms, 48 k-points) to 33 s (26 atoms, 54 k-points) on 4 vCPUs, summing to 2.1 min.", "r²SCAN relaxation in a fixed cell, 4 runs (cell with vacuum): from 35 s (52 atoms, 8 k-points, 10 steps) to 3.8 min (156 atoms, 4 k-points, 16 steps) on 16 vCPUs (AMD EPYC), summing to 7.2 min.", "r²SCAN single point with band energies, 2 runs (cell with vacuum): 68 s (78 atoms, 12 k-points, bands at 22 k-points) and 3.5 min (156 atoms, 6 k-points, bands at 14 k-points) on 16 vCPUs (AMD EPYC).", "r²SCAN single point with band energies, 2 runs (26 atoms, 24 k-points, bands at 1 k-point): 13 to 14 s each on 4 vCPUs (AMD EPYC).", "HSE06 single point with band energies (26 atoms, 24 k-points, bands at 3 k-points): 38 s on 16 vCPUs (AMD EPYC).", "HSE06 single point, 2 runs (cell with vacuum): 78 s (52 atoms, 6 k-points) and 2.9 min (104 atoms, 4 k-points) on 16 vCPUs (AMD EPYC).", "Together these used 32 vCPU-hours.", "These runs were for 6 cuts of its faces together."]}}